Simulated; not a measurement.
{"formula": "Mg3MoN3", "space_group": "Cmcm", "property": "magnetic ground state among collinear orders", "method": {"name": "r²SCAN", "program": "dft", "known_error": "On insulators without a U in our tests, it told rightly whether a magnet has a net moment or is an antiferromagnet in 124 of 135, missed measured ordered moments by 0.4 μB on average, and gave an order to 9 of 22 that really have none. Its competing phases and elements may have used one too. Put on one zero, their energies agreed within 0.13 meV per atom in nine of ten, but about one magnetic run in fifty ended in another state."}, "notes": ["The moments are spins alone, and a site's is that within a sphere whose radius is about 0.4 of its atom's shortest bond.", "A label such as N1 counts that element's sites, in the structure's order."], "caution": "Some of these results are doubtful; see the notes after them.", "values": {"magnetic_order": "antiferromagnetic", "kind_of_order_is_decided_in_this_method": true, "net_moment_μB_per_formula_unit": 0.0, "site_moments_μB": {"Mo": [0.32, -0.32], "N1": [0.08, -0.08]}, "list_of_orders": [{"order": "the ground state's order (spins opposed in all of the Mo–Mo pairs at 3.66 Å and all at 4.97 Å)", "energy_meV_per_magnetic_atom": -73}, {"order": "spins opposed in all of the Mo–Mo pairs at 3.66 Å and none at 4.97 Å", "energy_meV_per_magnetic_atom": -71}, {"order": "spins opposed in half of the Mo–Mo pairs at 3.66 Å and half at 4.97 Å", "energy_meV_per_magnetic_atom": -45}, {"order": "spins opposed in none of the Mo–Mo pairs at 3.66 Å and half at 4.97 Å", "energy_meV_per_magnetic_atom": -17.6}, {"order": "parallel spins", "energy_meV_per_magnetic_atom": 0}]}, "structure": {"cell": {"a": 8.281, "b": 9.067, "c": 4.449}, "sites": [["Mg", "4c", 0, 0.1077, 0.25], ["Mg", "8g", 0.24, 0.3799, 0.25], ["Mo", "4c", 0, 0.6603, 0.25], ["N", "4c", 0, 0.8719, 0.25], ["N", "8g", 0.2275, 0.6198, 0.25]], "relaxed_in": "r²SCAN", "starting_structure": "a guess, made by putting other elements into a known structure and scaling its cell"}, "ground_state": {"method": "r²SCAN", "program": "dft", "energy_above_hull_meV_per_atom": 217}, "notes_on_the_results": {"notes": ["By their coarse meshes of k-points, the list's energies can be several meV off.", "Spins are opposed in all of the Mo–Mo pairs at 3.66 Å and in none at 4.45 Å. The spins form alternating (001) layers, 2.2 Å apart.", "This is the lowest state found from 17 collinear starts. The list's distances and energies, per Mo, are from rougher runs with fewer k-points, on one structure close to the final one. With the two compared states relaxed and with the full k-points, this state lies 20 meV per Mo below the state without moments. The list leaves out further states, from −2.9 up.", "Calculated moments can open a gap as narrow as this crystal's in one that is really a metal, as r²SCAN's do in TaSe₂, though a real gap may also be wider."]}}